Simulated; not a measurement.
{"title": "Electromigration barriers: the Au antisite with a vacancy in AuAl", "crystal": {"formula": "AuAl", "structure": "space group P2_1/m", "space group": "P2_1/m (11)", "r²SCAN conventional cell's edges in Å, and its angles": [6.331, 3.42, 6.349, 90.0, 92.222, 90.0]}, "method": "Plane-wave PAW DFT in our DFT code, in a periodic cell of 96 sites, at the perfect crystal's lattice at 0 K, with no spin–orbit coupling or zero-point energy. The learned potential PET-MAD proposed the starting structures, and gives none of the values. Structures and vibrations are r²SCAN's, without spin, with 0.25 eV of Gaussian smearing and k-points about 0.25 Å⁻¹ apart. Energies are single points on an interpolated mesh that is three times as fine, extrapolated from 0.15 eV of smearing to none, each with a search for lower electronic and magnetic states at 0.34 Å⁻¹. PBEsol and RPBE take those structures, scaled to their own volumes of the crystal. The smooth cutoff's middle is 420 eV in r²SCAN and 360 eV in the others. Each energy is corrected to zero pressure, by r²SCAN's stress and bulk modulus. The vibrations of form 2, form 3, form 4, form 5, form 7, form 6, form 9, form 10, the saddle of hop 1, the saddle of hop 2, the saddle of hop 3, the saddle of hop 4, the saddle of hop 6, the saddle of hop 16, the saddle of hop 17, the saddle of hop 18, the saddle of hop 19, the saddle of hop 23, the saddle of hop 25 and the saddle of hop 26 were run separately, in 191 minutes on an H100, and aren't among its listed runs.", "lab_check": "This method missed its lab check. The main method differed from the measured values of 12 energies of vacancies' formation and migration by 12% on average; 5 elements' activation energies of self-diffusion by 3% on average; 5 elements' diffusion coefficients at high temperatures by a factor of 6.9 on average (all too low); 7 tracers' activation energies in compounds by 27% on average (5 too high); and 4 tracers' diffusion coefficients in compounds by a factor of 110 on average (all too low). Those are in Al, Co, Cu, Mo, MoSi2, Ni2Si, Ni3Al, NiAl, TiAl and W, and we found no firm value for Ru, Rh or Ir. Only the compounds' tracers were outside our limits. Compounds were taken as exactly stoichiometric, though a slight excess of one element can move their energies by more than these misses.", "our_tests": "In r²SCAN, in five or six crystals of high symmetry, cells of over twice the size moved 24 single defects' formation energies by 2% on average (0.13 eV at most), and 10 vacancies' barriers by 2% (0.08 eV). One of those cells' 9 searches for an interstitial missed its lowest form, by 0.2 eV. Denser k-points moved such energies by under 1% on average, and prefactors by up to threefold. A second search, on another potential, repeated 20 of 20 defects' barriers, and VASP's single points differed on 13 by under 1% on average (0.04 eV at most). A search can still miss a lower form or route. ", "about": "As this defect travels it carries 2 Al atoms the other way and 1 Au atom with it. A migration barrier is the highest saddle of the lowest route found on which the defect advances without end, over the lowest form that has the same atoms, which needn't lie on that route. How much it carries depends on its number too, so the activation energy adds its formation energy, with atoms taken from or given to the bulk. That is an effective energy at 300 °C, with the chemical potentials that the bulk's single defects set at the exact composition. Rates are from classical harmonic transition-state theory, with the forms in equilibrium with each other, and are poor for barriers under about 0.15 eV. All methods use r²SCAN's vibrations of all the free atoms, in which any mode under 0.7 THz counts as that, but for a saddle's unstable one. Diffusion is that of a walk on the listed hops. A hop with no prefactor of its own takes that of r²SCAN's limiting one, and a form with no vibrations of its own takes the entropy of r²SCAN's lowest. The walk's count of parallel paths can be threefold off. The temperatures stand for a working chip, an accelerated test and the hottest step in making its wiring, at zero pressure. The current's force isn't calculated here. Lengths are in Å, volumes in Å³, charges in e and moments in μB. Bader charges are rough, and are left out where the program found their basins unstable.", "search": {"about": "The potential tried hops of near atoms of either element into an empty site, and of two in a chain where one alone fell back. The defect had to stay within about 5 Å across, with at most three further misplaced atoms or empty sites. It sought no saddle over 7 eV. r²SCAN screened the likely hops by single points, and refined the lowest routes by climbing-image elastic bands.", "on the potential": {"forms": 161, "elastic bands": 584}, "in r²SCAN": {"single points": 53, "relaxations": 22, "elastic bands": 27}}, "effective formation energy of its lowest form, eV": {"r²SCAN": 1.78, "PBEsol": 1.8, "RPBE": 1.64, "spread": "0.16 eV, or 9% of their mean size"}, "binding energy of form 1 against its parts far apart (Al vacancy and Au on Al's site), in eV, positive if bound": {"r²SCAN": 0.1, "PBEsol": 0.08, "RPBE": 0.07}, "supercell": [[12.6613, 0.0, 0.0009], [0.4934, 0.0, -12.6877], [6.084, 10.2602, 6.3443]], "perfect crystal, in r²SCAN": {"Al": {"mean Bader charge": 1.92, "mean Bader volume": 7.05}, "Au": {"mean Bader charge": -1.92, "mean Bader volume": 27.25}}, "forms, with energies over each method's lowest": [{"form": 1, "energy, eV": {"r²SCAN": 0.0, "PBEsol": 0.0, "RPBE": 0.0}, "in r²SCAN": {"parts": [{"part": "Al vacancy", "site's multiplicity and symmetry": "2, m", "neighbours": {"Au": "1 at 2.23, 2 at 2.51, 1 at 2.69, 2 at 2.78", "Al": "2 at 2.78"}, "neighbours in the perfect cell": {"Au": "2 at 2.59, 1 at 2.61, 1 at 2.63, 2 at 2.74", "Al": "2 at 2.93"}, "neighbours' mean Bader charges": {"Au": -1.6, "Al": 1.9}}, {"part": "Au on Al's site", "site's multiplicity and symmetry": "2, m", "neighbours": {"Al": "2 at 2.79, 2 at 3.32", "Au": "2 at 2.80, 1 at 2.85, 2 at 2.89, 1 at 2.92"}, "Bader charge": -0.47, "Bader volume": 21.5}], "the parts' distances from each other, from an antisite's lattice site": [5.02], "structure": {"elements, in order": "Al46Au49", "positions": [[13.341, 0.8453, -5.1925], [3.7258, 2.5649, -4.2897], [2.973, 0.8674, -2.0095], [6.1184, 2.5649, -7.5339], [13.6332, 0.8337, -11.5142], [3.9114, 2.565, -10.6172], [3.1074, 0.8325, -8.3967], [12.2097, 2.5648, -1.0992], [7.0134, 0.8366, -5.2558], [10.0526, 2.565, -4.3121], [9.2229, 0.9749, -1.9663], [12.4523, 2.565, -7.4689], [7.2368, 0.9825, -11.6064], [9.5115, 0.9715, -8.4854], [12.2073, 6.0305, -1.1417], [7.0136, 4.2932, -5.2558], [10.002, 5.9533, -4.3028], [9.2228, 4.1548, -1.9661], [12.4308, 5.984, -7.5245], [6.7434, 4.1475, 1.0815], [9.8234, 5.9179, 2.0866], [9.5115, 4.1583, -8.4855], [12.2094, 9.392, -1.1598], [7.0273, 7.6342, -5.1836], [9.9658, 9.3199, -4.2782], [9.2433, 7.6255, -2.0093], [11.9645, 9.5029, 5.2183], [6.7876, 7.6849, 1.1343], [9.7238, 9.409, 2.0215], [8.9752, 7.6716, 4.2664], [5.8804, 5.8865, -1.1262], [13.3409, 4.2848, -5.1925], [16.3009, 5.9814, -4.3221], [2.9731, 4.2628, -2.0095], [6.1256, 5.9981, -7.504], [13.1401, 4.2963, 1.1736], [16.0494, 6.0705, 2.0662], [3.1075, 4.2975, -8.3966], [5.8537, 9.406, -1.1812], [13.365, 7.7052, -5.209], [16.4006, 9.4722, -4.2567], [15.5524, 7.7185, -2.077], [5.6301, 9.3596, 5.2014], [13.1112, 7.7559, 1.1607], [16.0862, 9.4366, 2.0414], [15.3274, 7.7647, 4.3349], [1.968, 2.5648, -0.1026], [4.5993, 0.8662, -6.2639], [14.0102, 2.5651, -3.124], [5.2651, 0.7842, -3.2473], [2.1938, 2.565, -6.4282], [4.2534, 0.7412, 0.2582], [14.2208, 2.5651, -9.4862], [5.4753, 0.7992, -9.5384], [8.5625, 2.565, 0.1614], [10.9373, 0.8429, -6.2381], [7.6859, 2.5648, -3.2901], [11.6039, 0.8599, -3.1488], [8.5418, 2.5647, -6.4754], [10.7698, 0.8003, 0.1447], [7.8013, 2.5649, -9.5354], [11.8443, 0.9671, -9.5427], [8.2902, 5.9185, -0.0611], [10.9372, 4.2869, -6.2381], [7.6777, 5.9173, -3.1287], [11.6038, 4.27, -3.1485], [8.5516, 5.966, -6.5061], [10.7699, 4.3292, 0.1449], [7.4086, 5.9438, 3.1588], [11.8443, 4.1628, -9.5428], [8.2751, 9.3986, -0.1363], [10.9555, 7.7045, -6.2474], [7.6371, 9.3325, -3.1321], [11.6155, 7.6649, -3.2074], [8.5029, 9.3352, -6.4755], [10.6849, 7.6961, 0.1485], [7.4107, 9.444, 3.2085], [11.3511, 7.7461, 3.161], [14.5869, 6.0552, -0.1313], [4.5995, 4.2637, -6.2638], [13.9878, 5.9462, -3.1348], [5.265, 4.3459, -3.2479], [14.8523, 5.9915, -6.4799], [4.253, 4.3889, 0.2585], [13.721, 6.0577, 3.2125], [5.4751, 4.331, -9.5384], [14.6355, 9.424, -0.1618], [17.2624, 7.6941, -6.195], [13.9858, 9.4463, -3.1846], [5.2671, 7.6442, -3.1833], [14.8677, 9.4715, -6.4046], [17.0396, 7.6856, 0.0967], [13.7618, 9.4728, 3.2156], [5.0384, 7.7251, 3.136], [5.9148, 2.5656, -1.0629]]}}}, {"form": 2, "energy, eV": {"r²SCAN": 0.06, "PBEsol": 0.04, "RPBE": 0.05}, "in r²SCAN": {"parts": [{"part": "Al vacancy", "site's multiplicity and symmetry": "2, m"}, {"part": "Au on Al's site", "site's multiplicity and symmetry": "2, m"}], "the parts' distances from each other, from an antisite's lattice site": [5.28], "its vibrations' entropy over form 1's, with thermal expansion, in k": 0.7, "its share of these defects at 300 °C": 0.35}}, {"form": 3, "energy, eV": {"r²SCAN": 0.12, "PBEsol": 0.1, "RPBE": 0.09}, "in r²SCAN": {"parts": [{"part": "Al vacancy", "site's multiplicity and symmetry": "2, m"}, {"part": "Au on Al's site", "site's multiplicity and symmetry": "2, m"}], "the parts' distances from each other, from an antisite's lattice site": [3.88], "its vibrations' entropy over form 1's, with thermal expansion, in k": 0.6, "its share of these defects at 300 °C": 0.1}}, {"form": 4, "energy, eV": {"r²SCAN": 0.13, "PBEsol": 0.11, "RPBE": 0.1}, "in r²SCAN": {"parts": [{"part": "Al vacancy", "site's multiplicity and symmetry": "2, m"}, {"part": "Au on Al's site", "site's multiplicity and symmetry": "2, m"}], "the parts' distances from each other, from an antisite's lattice site": [5.2], "its vibrations' entropy over form 1's, with thermal expansion, in k": 0.6, "its share of these defects at 300 °C": 0.04}}, {"form": 5, "energy, eV": {"r²SCAN": 0.13, "PBEsol": 0.12, "RPBE": 0.1}, "in r²SCAN": {"parts": [{"part": "Al vacancy", "site's multiplicity and symmetry": "2, m"}, {"part": "Au on Al's site", "site's multiplicity and symmetry": "2, m"}], "the parts' distances from each other, from an antisite's lattice site": [5.15], "its vibrations' entropy over form 1's, with thermal expansion, in k": 0.8, "its share of these defects at 300 °C": 0.1}}, {"form": 6, "energy, eV": {"r²SCAN": 0.18, "PBEsol": 0.14, "RPBE": 0.14}, "in r²SCAN": {"parts": [{"part": "Al vacancy", "site's multiplicity and symmetry": "2, m"}, {"part": "Au on Al's site", "site's multiplicity and symmetry": "2, m"}], "the parts' distances from each other, from an antisite's lattice site": [4.46], "its vibrations' entropy over form 1's, with thermal expansion, in k": 1.1, "its share of these defects at 300 °C": 0.05}}, {"form": 7, "energy, eV": {"r²SCAN": 0.19, "PBEsol": 0.17, "RPBE": 0.15}, "in r²SCAN": {"parts": [{"part": "Al vacancy", "site's multiplicity and symmetry": "2, m"}, {"part": "Au on Al's site", "site's multiplicity and symmetry": "2, m"}], "the parts' distances from each other, from an antisite's lattice site": [4.02], "its vibrations' entropy over form 1's, with thermal expansion, in k": 1.0, "its share of these defects at 300 °C": 0.02}}, {"form": 8, "energy, eV": {"r²SCAN": 0.2, "PBEsol": 0.16, "RPBE": 0.15}, "in r²SCAN": {"parts": [{"part": "Al vacancy", "site's multiplicity and symmetry": "2, m"}, {"part": "Au on Al's site", "site's multiplicity and symmetry": "2, m"}], "the parts' distances from each other, from an antisite's lattice site": [3.86]}}, {"form": 9, "energy, eV": {"r²SCAN": 0.22, "PBEsol": 0.23, "RPBE": 0.18}, "in r²SCAN": {"parts": [{"part": "Al vacancy", "site's multiplicity and symmetry": "2, m"}, {"part": "Au on Al's site", "site's multiplicity and symmetry": "2, m"}], "the parts' distances from each other, from an antisite's lattice site": [2.93], "its vibrations' entropy over form 1's, with thermal expansion, in k": 0.8, "its share of these defects at 300 °C": 0.02}}, {"form": 10, "energy, eV": {"r²SCAN": 0.22, "PBEsol": 0.22, "RPBE": 0.17}, "in r²SCAN": {"parts": [{"part": "Al vacancy", "site's multiplicity and symmetry": "2, m"}, {"part": "Au on Al's site", "site's multiplicity and symmetry": "2, m"}], "the parts' distances from each other, from an antisite's lattice site": [3.54], "its vibrations' entropy over form 1's, with thermal expansion, in k": 0.9, "its share of these defects at 300 °C": 0.02}}, {"form": 11, "energy, eV": {"r²SCAN": 0.24, "PBEsol": 0.21, "RPBE": 0.18}, "in r²SCAN": {"parts": [{"part": "Al vacancy", "site's multiplicity and symmetry": "2, m"}, {"part": "Au on Al's site", "site's multiplicity and symmetry": "2, m"}], "the parts' distances from each other, from an antisite's lattice site": [3.42]}}, {"form": 12, "energy, eV": {"r²SCAN": 0.29, "PBEsol": 0.31, "RPBE": 0.23}, "in r²SCAN": {"parts": [{"part": "Al vacancy", "site's multiplicity and symmetry": "2, m"}, {"part": "Au on Al's site", "site's multiplicity and symmetry": "2, m"}], "the parts' distances from each other, from an antisite's lattice site": [2.99]}}, {"form": 13, "energy, eV": {"r²SCAN": 0.32, "PBEsol": 0.32, "RPBE": 0.26}, "in r²SCAN": {"parts": [{"part": "Al vacancy", "site's multiplicity and symmetry": "2, m"}, {"part": "Au on Al's site", "site's multiplicity and symmetry": "2, m"}], "the parts' distances from each other, from an antisite's lattice site": [3.86]}}, {"form": 14, "energy, eV": {"r²SCAN": 0.33, "PBEsol": 0.31, "RPBE": 0.26}, "in r²SCAN": {"parts": [{"part": "Al vacancy", "site's multiplicity and symmetry": "2, m"}, {"part": "Au on Al's site", "site's multiplicity and symmetry": "2, m"}], "the parts' distances from each other, from an antisite's lattice site": [4.56]}}, {"form": 15, "energy, eV": {"r²SCAN": 0.33, "PBEsol": 0.33, "RPBE": 0.26}, "in r²SCAN": {"parts": [{"part": "Al vacancy", "site's multiplicity and symmetry": "2, m"}, {"part": "Au on Al's site", "site's multiplicity and symmetry": "2, m"}], "the parts' distances from each other, from an antisite's lattice site": [3.42]}}, {"form": 16, "energy, eV": {"r²SCAN": 0.37, "PBEsol": 0.37, "RPBE": 0.28}, "in r²SCAN": {"parts": [{"part": "Al vacancy", "site's multiplicity and symmetry": "2, m"}, {"part": "Au on Al's site", "site's multiplicity and symmetry": "2, m"}], "the parts' distances from each other, from an antisite's lattice site": [3.88]}}, {"form": 17, "energy, eV": {"r²SCAN": 0.39, "PBEsol": 0.36, "RPBE": 0.3}, "in r²SCAN": {"parts": [{"part": "Al vacancy", "site's multiplicity and symmetry": "2, m"}, {"part": "Au on Al's site", "site's multiplicity and symmetry": "2, m"}], "the parts' distances from each other, from an antisite's lattice site": [4.02]}}, {"form": 18, "energy, eV": {"r²SCAN": 0.39, "PBEsol": 0.39, "RPBE": 0.3}, "in r²SCAN": {"parts": [{"part": "Al vacancy", "site's multiplicity and symmetry": "2, m"}, {"part": "Au on Al's site", "site's multiplicity and symmetry": "2, m"}], "the parts' distances from each other, from an antisite's lattice site": [3.54]}}, {"form": 19, "energy, eV": {"r²SCAN": 0.49, "PBEsol": 0.55, "RPBE": 0.43}, "in r²SCAN": {"parts": [{"part": "Al vacancy", "site's multiplicity and symmetry": "2, m"}, {"part": "Au on Al's site", "site's multiplicity and symmetry": "2, m"}], "the parts' distances from each other, from an antisite's lattice site": [2.99], "other atoms far off any site, with that distance": [["Al", 1.85]]}}, {"form": 20, "energy, eV": {"r²SCAN": 0.49, "PBEsol": 0.38, "RPBE": 0.45}, "in r²SCAN": {"parts": [{"part": "Au vacancy", "site's multiplicity and symmetry": "2, m"}, {"part": "Au on Al's site", "site's multiplicity and symmetry": "2, m"}, {"part": "Au on Al's site", "site's multiplicity and symmetry": "2, m"}], "the parts' distances from each other, from an antisite's lattice site": [2.61, 2.61, 3.42]}}, {"form": 21, "energy, eV": {"r²SCAN": 0.58, "PBEsol": 0.64, "RPBE": 0.5}, "in r²SCAN": {"parts": [{"part": "Al vacancy", "site's multiplicity and symmetry": "2, m"}, {"part": "Au on Al's site", "site's multiplicity and symmetry": "2, m"}], "the parts' distances from each other, from an antisite's lattice site": [2.93], "other atoms far off any site, with that distance": [["Al", 1.67]]}}, {"form": 22, "energy, eV": {"r²SCAN": 0.67, "PBEsol": 0.76, "RPBE": 0.59}, "in r²SCAN": {"parts": [{"part": "Al vacancy", "site's multiplicity and symmetry": "2, m"}, {"part": "Au on Al's site", "site's multiplicity and symmetry": "2, m"}], "the parts' distances from each other, from an antisite's lattice site": [3.42], "other atoms far off any site, with that distance": [["Al", 1.78]]}}], "hops, with energies likewise": [{"hop": 1, "from form": 12, "to form": 19, "moves": ["Al goes 1.6 Å, from Al's site to off the sites"], "saddle, eV": {"r²SCAN": 0.57, "PBEsol": 0.62, "RPBE": 0.49}, "r²SCAN Vineyard prefactor from form 1, THz": 0.92}, {"hop": 2, "from form": 9, "to form": 21, "moves": ["Al goes 1.72 Å, from Al's site to off the sites"], "saddle, eV": {"r²SCAN": 0.59, "PBEsol": 0.64, "RPBE": 0.5}, "r²SCAN Vineyard prefactor from form 1, THz": 3.7, "note": "To within 0.15 Å, its saddle is also that of hop 3, and they share its rate in the diffusion."}, {"hop": 3, "from form": 21, "to form": 9, "moves": ["Al goes 1.46 Å, from off the sites to Al's site"], "saddle, eV": {"r²SCAN": 0.59, "PBEsol": 0.64, "RPBE": 0.5}, "r²SCAN Vineyard prefactor from form 1, THz": 3.7, "note": "To within 0.15 Å, its saddle is also that of hop 2, and they share its rate in the diffusion."}, {"hop": 4, "from form": 3, "to form": 22, "moves": ["Al goes 2.28 Å, from Al's site to off the sites"], "saddle, eV": {"r²SCAN": 0.7, "PBEsol": 0.78, "RPBE": 0.61}, "r²SCAN Vineyard prefactor from form 1, THz": 0.56}, {"hop": 5, "from form": 22, "to form": 15, "moves": ["Al goes 1.77 Å, from off the sites to Al's site"], "saddle, eV": {"r²SCAN": 0.68, "PBEsol": 0.73, "RPBE": 0.59}}, {"hop": 6, "from form": 15, "to form": 20, "moves": ["Au goes 2.29 Å along about ⟨-121⟩, from Au's site to Al's site"], "saddle, eV": {"r²SCAN": 0.7, "PBEsol": 0.65, "RPBE": 0.58}, "r²SCAN Vineyard prefactor from form 1, THz": 11.0}, {"hop": 7, "from form": 15, "to form": 12, "moves": ["Al goes 2.5 Å, from Al's site to Al's site"], "saddle, eV": {"r²SCAN": 0.71, "PBEsol": 0.72, "RPBE": 0.6}, "r²SCAN Vineyard prefactor from form 1, THz": 1.8}, {"hop": 8, "from form": 9, "to form": 11, "moves": ["Al goes 2.45 Å, from Al's site to Al's site"], "saddle, eV": {"r²SCAN": 0.69, "PBEsol": 0.68, "RPBE": 0.59}}, {"hop": 9, "from form": 9, "to form": 9, "moves": ["Au goes 2.56 Å, from Al's site to Al's site"], "saddle, eV": {"r²SCAN": 0.72, "PBEsol": 0.79, "RPBE": 0.57}, "r²SCAN Vineyard prefactor from form 1, THz": 4.4}, {"hop": 10, "from form": 8, "to form": 13, "moves": ["Au goes 2.7 Å, from Al's site to Au's site", "Au goes 2.46 Å, from Au's site to Al's site"], "saddle, eV": {"r²SCAN": 0.72, "PBEsol": 0.68, "RPBE": 0.62}}, {"hop": 11, "from form": 6, "to form": 6, "moves": ["Au goes 2.6 Å, from Au's site to Al's site", "Au goes 2.43 Å, from Al's site to Au's site"], "saddle, eV": {"r²SCAN": 0.74, "PBEsol": 0.69, "RPBE": 0.65}}, {"hop": 12, "from form": 17, "to form": 7, "moves": ["Au goes 2.73 Å, from Al's site to Au's site", "Au goes 2.45 Å, from Au's site to Al's site"], "saddle, eV": {"r²SCAN": 0.74, "PBEsol": 0.65, "RPBE": 0.64}}, {"hop": 13, "from form": 18, "to form": 10, "moves": ["Au goes 3.37 Å, from Al's site to Al's site"], "saddle, eV": {"r²SCAN": 0.8, "PBEsol": 0.88, "RPBE": 0.67}}, {"hop": 14, "from form": 11, "to form": 18, "moves": ["Al goes 3.44 Å, from Al's site to Al's site"], "saddle, eV": {"r²SCAN": 0.82, "PBEsol": 0.86, "RPBE": 0.71}}, {"hop": 15, "from form": 10, "to form": 8, "moves": ["Al goes 2.66 Å, from Al's site to Al's site"], "saddle, eV": {"r²SCAN": 0.8, "PBEsol": 0.81, "RPBE": 0.69}}, {"hop": 16, "from form": 4, "to form": 3, "moves": ["Al goes 2.65 Å, from Al's site to Al's site"], "saddle, eV": {"r²SCAN": 0.85, "PBEsol": 0.82, "RPBE": 0.73}, "r²SCAN Vineyard prefactor from form 1, THz": 23.0}, {"hop": 17, "from form": 7, "to form": 12, "moves": ["Al goes 3.78 Å, from Al's site to Al's site"], "saddle, eV": {"r²SCAN": 0.91, "PBEsol": 0.96, "RPBE": 0.81}, "r²SCAN Vineyard prefactor from form 1, THz": 2.9}, {"hop": 18, "from form": 12, "to form": 12, "moves": ["Au goes 2.78 Å along about ⟨1-22⟩, from Al's site to Al's site"], "saddle, eV": {"r²SCAN": 0.89, "PBEsol": 1.01, "RPBE": 0.73}, "r²SCAN Vineyard prefactor from form 1, THz": 2.9}, {"hop": 19, "from form": 14, "to form": 8, "moves": ["Al goes 3.79 Å, from Al's site to Al's site"], "saddle, eV": {"r²SCAN": 0.97, "PBEsol": 1.07, "RPBE": 0.87}, "r²SCAN Vineyard prefactor from form 1, THz": 1.5}, {"hop": 20, "from form": 16, "to form": 17, "moves": ["Al goes 2.76 Å, from Al's site to Al's site"], "saddle, eV": {"r²SCAN": 0.97, "PBEsol": 0.99, "RPBE": 0.83}}, {"hop": 21, "from form": 13, "to form": 9, "moves": ["Al goes 3.47 Å, from Al's site to Al's site"], "saddle, eV": {"r²SCAN": 0.98, "PBEsol": 1.01, "RPBE": 0.86}}, {"hop": 22, "from form": 6, "to form": 17, "moves": ["Al goes 3.47 Å, from Al's site to Al's site"], "saddle, eV": {"r²SCAN": 0.98, "PBEsol": 1.01, "RPBE": 0.87}, "r²SCAN Vineyard prefactor from form 1, THz": 11.0}, {"hop": 23, "from form": 11, "to form": 16, "moves": ["Al goes 3.74 Å, from Al's site to Al's site"], "saddle, eV": {"r²SCAN": 1.06, "PBEsol": 1.14, "RPBE": 0.92}, "r²SCAN Vineyard prefactor from form 1, THz": 0.83}, {"hop": 24, "from form": 10, "to form": 15, "moves": ["Al goes 3.31 Å, from Al's site to Al's site"], "saddle, eV": {"r²SCAN": 1.04, "PBEsol": 1.08, "RPBE": 0.91}, "r²SCAN Vineyard prefactor from form 1, THz": 6.1}, {"hop": 25, "from form": 14, "to form": 14, "moves": ["Au goes 2.65 Å, from Al's site to Au's site", "Au goes 2.59 Å along about ⟨10-1⟩, from Au's site to Al's site"], "saddle, eV": {"r²SCAN": 1.06, "PBEsol": 1.02, "RPBE": 0.91}, "r²SCAN Vineyard prefactor from form 1, THz": 24.0}, {"hop": 26, "from form": 4, "to form": 14, "moves": ["Al goes 3.52 Å, from Al's site to Al's site"], "saddle, eV": {"r²SCAN": 1.08, "PBEsol": 1.1, "RPBE": 0.96}, "r²SCAN Vineyard prefactor from form 1, THz": 19.0}], "directions": {"across (100)": {"the hops in one period of r²SCAN's route, each in some orientation and sense": [22, 12, 17, 18, 17, 12, 22, 11], "limiting hop": {"r²SCAN": 22, "PBEsol": 18, "RPBE": 22}, "migration barrier, eV": {"r²SCAN": 0.98, "PBEsol": 1.01, "RPBE": 0.87, "spread": "0.14 eV, or 15% of their mean size"}, "form 1 isn't on this route, whose barrier from its own lowest form is, in eV": {"r²SCAN": 0.81, "PBEsol": 0.87, "RPBE": 0.73}, "activation energy, with its formation, eV": {"r²SCAN": 2.76, "PBEsol": 2.8, "RPBE": 2.5, "spread": "0.30 eV, or 11% of their mean size"}, "r²SCAN migration volume": 5.9, "rates": {"r²SCAN unstable mode, i THz": 1.9, "r²SCAN Vineyard prefactor from form 1, in the fixed cell, THz": 11.0, "prefactor with thermal expansion, as used, THz": 100.0, "prefactor in a method with another limiting hop or lowest form, from r²SCAN's vibrations of those, with thermal expansion, as used, THz": {"PBEsol": 38.0}, "log10 of the passages over one such saddle each way, per second, over the number of defects in the lowest form": {"100 °C": {"r²SCAN": 0.7, "PBEsol": -0.1, "RPBE": 2.3, "spread": 2.4}, "300 °C": {"r²SCAN": 5.4, "PBEsol": 4.7, "RPBE": 6.4, "spread": 1.7}, "400 °C": {"r²SCAN": 6.7, "PBEsol": 6.0, "RPBE": 7.5, "spread": 1.5}}}, "log10 of the defect's own diffusion coefficient at 300 °C, in cm²/s": {"r²SCAN": -9.9, "PBEsol": -10.5, "RPBE": -9.0}, "limiting saddle, in r²SCAN": {"moving atoms": [{"element": "Al", "off the straight line": 0.39, "neighbours": {"Au": "2 at 2.48, 1 at 2.60, 1 at 2.77, 1 at 2.98, 1 at 3.09", "Al": "2 at 2.73"}, "Bader charge": 1.83, "Bader volume": 8.0}], "structure": {"elements, in order": "Al46Au49", "positions": [[5.9288, 2.5605, -1.1248], [13.3723, 0.8657, -5.1731], [2.9011, 0.9658, -2.1718], [4.0045, 1.8046, -8.1586], [13.6144, 0.8519, -11.5672], [3.9798, 2.5319, -10.7898], [12.1261, 2.5669, -1.0837], [7.0301, 0.942, -5.1697], [10.0212, 2.5488, -4.2675], [9.1959, 0.8068, -2.0161], [12.3987, 2.5557, -7.4915], [7.3629, 0.84, -11.6197], [10.2675, 2.5759, -10.6368], [9.4765, 0.8951, -8.3724], [12.1957, 6.0177, -1.1542], [6.9399, 4.1536, -5.2405], [10.0237, 6.0663, -4.2633], [9.2313, 4.3144, -2.0279], [12.4511, 6.0035, -7.5002], [6.7298, 4.2604, 1.1959], [9.7507, 5.9808, 2.0676], [9.4795, 4.2493, -8.3384], [12.1565, 9.6055, -1.1575], [7.0613, 7.7227, -5.1819], [9.949, 9.4848, -4.2887], [9.2043, 7.8182, -2.0464], [12.016, 9.311, 5.2174], [6.807, 7.7252, 1.1588], [9.718, 9.3939, 2.0726], [8.9782, 7.668, 4.3317], [5.9266, 6.0678, -1.0809], [13.3885, 4.2552, -5.1892], [16.376, 5.7484, -4.4064], [2.9047, 4.2033, -2.1183], [6.1397, 5.9431, -7.4561], [13.1261, 4.2481, 1.1658], [16.1315, 5.9365, 2.0088], [3.0401, 4.3495, -8.4566], [5.8937, 9.3955, -1.1915], [13.3619, 7.6744, -5.1602], [16.3643, 9.3716, -4.2585], [15.5699, 7.6579, -2.0526], [5.6265, 9.3681, 5.2122], [13.0998, 7.7119, 1.0619], [16.0707, 9.3468, 2.0359], [15.3763, 7.6508, 4.3074], [1.9427, 2.5709, -0.1767], [4.6362, 0.8017, -5.9843], [13.7313, 2.5559, -3.0723], [5.3498, 0.7389, -3.0637], [2.1033, 2.522, -6.541], [4.3804, 0.8193, -0.0013], [14.3142, 2.4166, -9.4921], [5.6372, 0.8124, -9.7318], [8.3232, 2.6136, -0.0808], [10.9639, 0.7986, -6.2064], [7.6629, 2.567, -3.0997], [11.534, 0.77, -3.189], [8.611, 2.562, -6.414], [10.6902, 0.8079, 0.1371], [7.908, 2.5881, -9.4756], [11.8415, 0.8741, -9.5351], [8.2879, 5.9771, -0.0786], [10.9709, 4.3203, -6.1869], [7.7063, 6.0508, -3.1639], [11.5481, 4.3335, -3.1996], [8.5277, 5.9405, -6.4039], [10.7016, 4.3242, 0.1441], [7.3932, 5.9434, 3.227], [11.8639, 4.2618, -9.5277], [8.274, 9.4359, -0.14], [10.9366, 7.7006, -6.1874], [7.6453, 9.5213, -3.1543], [11.5976, 7.7899, -3.1657], [8.5469, 9.4148, -6.5033], [10.6868, 7.7427, 0.094], [7.3864, 9.4078, 3.2133], [11.3326, 7.693, 3.1297], [14.6235, 5.9638, -0.1472], [4.674, 4.1388, -6.4391], [13.9723, 5.9589, -3.1454], [5.4386, 4.4078, -3.0016], [14.863, 5.9913, -6.4914], [4.3699, 4.2859, 0.0556], [13.7043, 6.0363, 3.1213], [5.4898, 4.1898, -9.4532], [14.5884, 9.464, -0.1294], [17.2951, 7.6639, -6.1895], [14.0196, 9.3986, -3.1308], [5.2384, 7.583, -3.2297], [14.9043, 9.3296, -6.4518], [17.0209, 7.7317, 0.1212], [13.761, 9.3075, 3.1686], [5.0395, 7.6546, 3.1468], [3.607, 2.7437, -4.1916]]}}}, "along b": {"the hops in one period of r²SCAN's route, each in some orientation and sense": [7, 1, 1, 7, 6, 6], "limiting hop": {"r²SCAN": 7, "PBEsol": 7, "RPBE": 9}, "migration barrier, eV": {"r²SCAN": 0.71, "PBEsol": 0.72, "RPBE": 0.57, "spread": "0.15 eV, or 23% of their mean size"}, "form 1 isn't on this route, whose barrier from its own lowest form is, in eV": {"r²SCAN": 0.42, "PBEsol": 0.41, "RPBE": 0.37}, "activation energy, with its formation, eV": {"r²SCAN": 2.48, "PBEsol": 2.51, "RPBE": 2.21, "spread": "0.31 eV, or 13% of their mean size"}, "r²SCAN migration volume": 6.3, "rates": {"r²SCAN unstable mode, i THz": 3.0, "r²SCAN Vineyard prefactor from form 1, in the fixed cell, THz": 1.8, "prefactor with thermal expansion, as used, THz": 19.0, "prefactor in a method with another limiting hop or lowest form, from r²SCAN's vibrations of those, with thermal expansion, as used, THz": {"RPBE": 33.0}, "log10 of the passages over one such saddle each way, per second, over the number of defects in the lowest form": {"100 °C": {"r²SCAN": 3.7, "PBEsol": 3.6, "RPBE": 5.8, "spread": 2.2}, "300 °C": {"r²SCAN": 7.1, "PBEsol": 6.9, "RPBE": 8.5, "spread": 1.6}, "400 °C": {"r²SCAN": 8.0, "PBEsol": 7.9, "RPBE": 9.3, "spread": 1.4}}}, "log10 of the defect's own diffusion coefficient at 300 °C, in cm²/s": {"r²SCAN": -8.6, "PBEsol": -8.9, "RPBE": -7.7}, "limiting saddle, in r²SCAN": {"moving atoms": [{"element": "Al", "off the straight line": 0.39, "neighbours": {"Au": "1 at 2.42, 1 at 2.47, 1 at 2.51, 1 at 2.67"}, "Bader charge": 1.9, "Bader volume": 8.8}], "structure": {"elements, in order": "Al46Au49", "positions": [[13.3463, 0.8478, -5.1903], [3.7588, 2.5108, -4.2708], [2.968, 0.8452, -2.0068], [6.1594, 2.5326, -7.5333], [13.6459, 0.8435, -11.5343], [3.8949, 2.5807, -10.6403], [3.1156, 0.8556, -8.397], [12.1891, 2.5967, -1.1444], [6.9794, 0.8167, -5.1833], [10.0598, 2.5524, -4.2883], [9.2623, 0.8529, -2.0188], [12.4799, 2.5701, -7.4733], [7.0623, 0.5769, -12.8111], [10.2528, 2.5539, -10.6091], [9.4202, 0.8513, -8.4075], [12.1834, 6.0302, -1.1342], [7.0437, 4.2418, -5.2416], [10.0286, 5.9894, -4.3356], [9.2506, 4.2421, -2.0372], [12.4106, 6.0611, -7.4399], [6.7, 4.1208, 1.0651], [9.7812, 6.0269, 2.056], [9.4607, 4.2402, -8.386], [12.2258, 9.4302, -1.1629], [7.0206, 7.6186, -5.1929], [9.9836, 9.3706, -4.2654], [9.217, 7.6705, -2.0295], [6.7861, 7.6635, 1.1259], [9.7985, 9.4112, 2.0597], [9.0105, 7.7003, 4.3081], [5.8787, 5.8448, -1.1662], [13.3668, 4.2962, -5.2048], [16.281, 6.0151, -4.3195], [2.9801, 4.285, -2.0251], [6.131, 5.9436, -7.508], [13.1127, 4.3276, 1.1639], [16.0326, 6.0421, 2.1145], [3.1279, 4.2722, -8.3583], [5.8757, 9.3835, -1.1208], [13.3128, 7.8341, -5.2509], [16.3318, 9.3837, -4.2729], [15.5376, 7.7155, -2.0396], [5.6189, 9.3663, 5.2056], [13.0563, 7.7636, 1.1941], [16.1194, 9.4046, 2.0315], [15.3346, 7.7077, 4.2867], [1.9154, 2.6159, -0.1232], [4.6021, 0.8616, -6.2737], [14.0298, 2.5648, -3.1284], [5.294, 0.7695, -3.1462], [2.2053, 2.5483, -6.41], [4.1445, 0.7802, 0.273], [14.2028, 2.5772, -9.4821], [5.5084, 0.8616, -9.5475], [8.4061, 2.5189, -0.0658], [10.9506, 0.8704, -6.2503], [7.7143, 2.5453, -3.2289], [11.6267, 0.8393, -3.174], [8.542, 2.511, -6.4472], [10.7593, 0.8428, 0.1442], [7.8753, 2.5707, -9.5638], [11.8414, 0.8448, -9.5221], [8.2619, 5.9091, -0.0858], [10.9462, 4.2511, -6.2277], [7.6733, 5.967, -3.1588], [11.6226, 4.288, -3.1907], [8.5458, 5.9402, -6.488], [10.7029, 4.3207, 0.141], [7.4169, 5.9869, 3.1767], [11.829, 4.2779, -9.5225], [8.2818, 9.4031, -0.0906], [10.9299, 7.7695, -6.2127], [7.6264, 9.3831, -3.1356], [11.6016, 7.6873, -3.1833], [8.476, 9.3161, -6.4635], [10.6703, 7.731, 0.1151], [7.42, 9.4213, 3.2013], [11.3585, 7.7153, 3.2192], [14.5414, 6.0936, -0.102], [4.6081, 4.2301, -6.2462], [13.9794, 5.9664, -3.132], [5.2612, 4.3747, -3.3328], [14.8359, 6.0332, -6.4575], [4.1826, 4.4588, 0.2804], [13.6993, 5.9965, 3.2458], [5.5108, 4.2788, -9.5387], [14.6324, 9.411, -0.0883], [17.3071, 7.6254, -6.2219], [13.9554, 9.3915, -3.164], [5.258, 7.6634, -3.1708], [15.0207, 9.3016, -6.4783], [17.0507, 7.6327, 0.0969], [13.7446, 9.4233, 3.2151], [5.0467, 7.7008, 3.1363], [5.753, 2.7197, -1.141]]}}}, "across (001)": {"the hops in one period of r²SCAN's route, each in some orientation and sense": [24, 7, 18, 7, 24, 13, 14, 8, 21, 10, 15], "limiting hop": {"r²SCAN": 24, "PBEsol": 24, "RPBE": 24}, "migration barrier, eV": {"r²SCAN": 1.04, "PBEsol": 1.08, "RPBE": 0.91, "spread": "0.17 eV, or 17% of their mean size"}, "form 1 isn't on this route, whose barrier from its own lowest form is, in eV": {"r²SCAN": 0.85, "PBEsol": 0.92, "RPBE": 0.76}, "activation energy, with its formation, eV": {"r²SCAN": 2.82, "PBEsol": 2.88, "RPBE": 2.55, "spread": "0.33 eV, or 12% of their mean size"}, "r²SCAN migration volume": 6.3, "rates": {"r²SCAN unstable mode, i THz": 1.3, "r²SCAN Vineyard prefactor from form 1, in the fixed cell, THz": 6.1, "prefactor with thermal expansion, as used, THz": 65.0, "log10 of the passages over one such saddle each way, per second, over the number of defects in the lowest form": {"100 °C": {"r²SCAN": -0.3, "PBEsol": -0.8, "RPBE": 1.6, "spread": 2.4}, "300 °C": {"r²SCAN": 4.6, "PBEsol": 4.3, "RPBE": 5.8, "spread": 1.5}, "400 °C": {"r²SCAN": 6.0, "PBEsol": 5.7, "RPBE": 7.0, "spread": 1.3}}}, "log10 of the defect's own diffusion coefficient at 300 °C, in cm²/s": {"r²SCAN": -10.3, "PBEsol": -10.7, "RPBE": -9.3}, "limiting saddle, in r²SCAN": {"moving atoms": [{"element": "Al", "off the straight line": 0.53, "neighbours": {"Au": "2 at 2.47, 1 at 2.74, 1 at 2.78, 1 at 2.80, 1 at 3.07", "Al": "1 at 2.72, 1 at 2.75"}, "Bader charge": 1.81, "Bader volume": 8.3}], "structure": {"elements, in order": "Al46Au49", "positions": [[13.3811, 0.8468, -5.1914], [3.6476, 2.5016, -4.2275], [6.1861, 2.6316, -7.5314], [13.6809, 0.8348, -11.5289], [3.8452, 2.6414, -10.5975], [3.0632, 0.8798, -8.3927], [12.2259, 2.5728, -1.1536], [7.1124, 0.8542, -5.3087], [10.0643, 2.577, -4.2869], [9.2365, 0.8533, -2.0256], [12.4777, 2.5704, -7.4687], [7.1808, 0.873, -11.6909], [10.324, 2.5653, -10.607], [9.4608, 0.8639, -8.3774], [12.2136, 6.0428, -1.1566], [7.0173, 4.2616, -5.1934], [10.0117, 6.0061, -4.339], [9.2278, 4.2518, -2.0353], [12.4649, 6.0232, -7.4349], [6.6814, 4.1186, 0.9826], [9.7797, 6.0226, 2.0424], [9.4807, 4.2614, -8.4092], [12.2363, 9.3748, -1.1523], [7.0509, 7.6603, -5.2029], [9.9405, 9.3387, -4.2362], [9.2365, 7.6513, -2.0276], [10.2178, 9.9098, 4.6367], [6.7917, 7.7005, 1.1678], [9.7806, 9.4727, 1.9615], [8.8432, 7.5916, 4.2507], [5.8477, 5.9051, -1.169], [13.3729, 4.2768, -5.1622], [16.3503, 5.969, -4.2745], [2.9027, 4.208, -2.0381], [6.1286, 5.9461, -7.4986], [13.1367, 4.3424, 1.1528], [16.0347, 6.0431, 2.0749], [3.1354, 4.312, -8.3444], [5.8697, 9.3905, -1.1131], [13.3064, 7.8354, -5.3074], [16.3543, 9.4115, -4.2953], [15.5656, 7.7209, -2.0679], [5.6462, 9.376, 5.1909], [13.0523, 7.7464, 1.2079], [16.1172, 9.3925, 2.0494], [15.3013, 7.7437, 4.3677], [1.9245, 2.6062, -0.1184], [4.6409, 0.8999, -6.3401], [13.9898, 2.4861, -3.1303], [5.3961, 0.8812, -3.4318], [2.216, 2.5785, -6.4308], [4.176, 0.8199, 0.4614], [14.1783, 2.6269, -9.4864], [5.4855, 0.8779, -9.4529], [8.4749, 2.535, -0.0609], [10.9616, 0.8682, -6.2207], [7.7223, 2.5584, -3.2219], [11.611, 0.8364, -3.1713], [8.5816, 2.6108, -6.4789], [10.7881, 0.831, 0.1298], [7.8936, 2.5606, -9.6035], [11.8608, 0.8412, -9.5177], [8.2574, 5.9252, -0.0998], [10.9696, 4.269, -6.2265], [7.649, 5.974, -3.1506], [11.6024, 4.328, -3.1797], [8.5375, 5.9362, -6.4805], [10.745, 4.3312, 0.1102], [7.3643, 5.9098, 3.0891], [11.8413, 4.3228, -9.5217], [8.284, 9.3818, -0.1366], [10.9284, 7.7378, -6.2903], [7.6182, 9.3667, -3.1222], [11.6139, 7.6936, -3.2123], [8.5162, 9.371, -6.5061], [10.6765, 7.7032, 0.136], [7.5078, 9.5722, 3.2432], [11.3209, 7.7632, 3.2525], [14.5664, 6.1004, -0.1234], [4.6097, 4.2367, -6.1994], [13.9943, 5.9922, -3.1641], [5.2574, 4.2657, -3.2156], [14.8685, 6.0196, -6.4096], [4.2141, 4.3916, 0.2082], [13.7063, 6.0371, 3.2434], [5.4952, 4.2972, -9.5577], [14.656, 9.3543, -0.1065], [17.3015, 7.6662, -6.2018], [13.9643, 9.425, -3.1852], [5.2692, 7.6888, -3.1874], [14.9168, 9.4764, -6.4245], [17.0507, 7.6612, 0.1185], [13.7534, 9.4041, 3.2112], [5.0402, 7.6926, 3.1634], [5.8256, 2.415, -1.068]]}}}}, "for reference, copper's vacancy, calculated alike": {"migration barrier, eV": {"r²SCAN": 0.81, "PBEsol": 0.82, "RPBE": 0.69}, "activation energy, with its formation, eV": {"r²SCAN": 1.96, "PBEsol": 2.07, "RPBE": 1.68}}, "doubts": ["Some of these results are doubtful; see the notes after them."], "notes_on_the_results": {"doubts": ["The potential's search left paths untried or unsettled that might be lower across (100) and across (001)."]}, "run_times": ["r²SCAN relaxation of the crystal, and its stresses in each functional, in our DFT code (8 atoms): 270 s on 16 vCPUs (AMD EPYC).", "r²SCAN relaxation in our DFT code, 23 runs (95 to 96 atoms): 34 to 295 s each on 16 vCPUs (AMD EPYC, Intel Xeon, Intel Xeon 6975P-C).", "r²SCAN single point, with a search for lower electronic states, in our DFT code (96 atoms): 18 s on one H100.", "PBEsol single point, with a search for lower electronic states, in our DFT code (96 atoms): 12 s on one H100.", "RPBE single point, with a search for lower electronic states, in our DFT code (96 atoms): 13 s on one H100.", "r²SCAN vibrations in our DFT code, 2 runs (96 atoms): 24 s each on one H100.", "search for forms and paths on a learned potential (95 atoms): 3,619 s on 16 vCPUs (Intel Xeon).", "r²SCAN single points on proposed structures in our DFT code, 9 runs (95 atoms): 105 to 1,137 s each on 16 vCPUs (AMD EPYC, Intel Xeon).", "r²SCAN climbing-image elastic band in our DFT code, 27 runs (95 atoms): 297 to 1,576 s each on 16 vCPUs (AMD EPYC, Intel Xeon, Intel Xeon 6975P-C, Intel Xeon Platinum 8259CL, Intel Xeon Platinum 8488C).", "r²SCAN single point, with a search for lower electronic states, in our DFT code, 48 runs (95 atoms): 174 to 702 s each on 16 vCPUs (AMD EPYC, Intel Xeon).", "PBEsol single point, with a search for lower electronic states, in our DFT code, 48 runs (95 atoms): 86 to 425 s each on 16 vCPUs (AMD EPYC, Intel Xeon).", "RPBE single point, with a search for lower electronic states, in our DFT code, 48 runs (95 atoms): 84 to 309 s each on 16 vCPUs (AMD EPYC, Intel Xeon).", "r²SCAN vibrations, for some of the atoms, in our DFT code, 27 runs (95 atoms): 2,040 to 8,642 s each on 16 vCPUs (AMD EPYC, Intel Xeon).", "r²SCAN vibrations, for some of the atoms, in our DFT code (95 atoms): 83 s on one H100.", "search for forms and paths on a learned potential (95 atoms): 2,812 s on 32 vCPUs (AMD EPYC).", "r²SCAN single points on proposed structures in our DFT code (95 atoms): 16 s on one H100."]}